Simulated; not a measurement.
{"material": "I4₁/amd HfSiO₄(110) on Pnma Mg₂SiO₄(100)", "family": "junctions of semiconductors and insulators", "design": {"substrate": "Mg2SiO4", "film": "HfSiO4", "fit": 1}, "method": "One abrupt interface between two stoichiometric slabs in vacuum, at 0 K, with the film strained to the substrate. Indices are on the axes of each space group's standard setting. Each crystal was relaxed beforehand in r²SCAN+rVV10 in VASP. The learned potential PET-MAD ranked its faces and endings, and with D3 chose the arrangement, and but for magnetic metals and some other magnets set the film's thinning and inner displacements and each slab's far face, which DFT holds as they are. r²SCAN+rVV10 in our DFT code (PAW, 480 eV, dipole correction) relaxed up to 6 Å on each side of the interface, and the same atoms of each slab alone, for up to three pairs of endings. The values are those of the pair with the highest work of separation less the cost of its two cuts, which is the potential's less what the bare slabs gain in DFT. Band edges are those of the unstrained bulk crystals in HSE06, plus any spin–orbit shift from r²SCAN in VASP, lined up by the atoms' potentials in each slab's middle, and followed to the interface along any field there.", "check_against_measurements": {"summary": "The valence offsets were compared with published measurements on 103 pairs, whatever face was measured, and the conduction offsets on 40, many of them derived from measured gaps. They were 0.91 and 0.93 eV off (root mean square). Half of the valence offsets were within 0.38 eV, but 19 missed by over 1 eV, and the worst by 3.9 eV. Sorted afterwards, those with a face that is said to be made neutral by a partly filled plane, or with a warning of a field, did no better than predicting no change, and those with a gap of over 6 eV were about 1.2 eV off. The work and the dipole are unchecked. About a fifth of the library was added after this comparison: most of its magnets, ordered alloys and semimetals, every crystal of over 24 atoms, and those with Pr, Nd or a noble gas.", "properties": {"valence offset": {"bar": "missed, with a mean error in a change of 0.92 eV, against a bar of 0.35 and 1.76 for predicting no change", "least_change_taken_as_resolved": "0.95 eV"}, "conduction offset": {"bar": "missed, with a mean error in a change of 0.70 eV, against a bar of 0.35 and 1.42 for predicting no change", "least_change_taken_as_resolved": "0.95 eV"}}}, "warnings": ["Only those faces of Mg₂SiO₄ that have small cells were tried, so it may have one of lower energy.", "Nothing tests how far the two crystals would react in time, or whether this interface could be grown. Other faces, endings or oxygen contents can give very different values."], "substrate": {"formula": "Mg2SiO4", "space_group": "Pnma", "lattice_lengths_A": [10.116, 5.941, 4.739], "face": "(100)", "cells_in_the_ending": 1, "outer_planes_before_relaxing": "Mg, O₂ at 0.6 Å, SiO at 1.3 Å, O at 1.7 Å", "on_the_relaxed_bare_face": "each element's outermost atom lies at a depth of 0.0 Å for Mg, 0.2 Å for O and 0.9 Å for Si", "hse06_gap_eV": 6.78, "r2scan_rvv10_gap_without_spin_orbit_coupling_eV": 5.67, "spin_orbit_coupling_included": false, "bare_ionisation_energy_eV": 6.57, "bare_electron_affinity_eV": -0.21}, "film": {"formula": "HfSiO4", "space_group": "I4_1/amd", "lattice_lengths_A": [6.557, 6.557, 5.963], "face": "(110)", "cells_in_the_ending": 1, "outer_planes_before_relaxing": "O₂, HfSi at 0.9 Å, O₂ at 1.7 Å, O₂ at 2.3 Å", "on_the_relaxed_bare_face": "each element's outermost atom lies at a depth of 0.0 Å for O, 0.8 Å for Si and 1.0 Å for Hf", "note": "The lattice lengths are the unstrained crystal's, and the bare levels the strained film's.", "hse06_gap_eV": 7.29, "r2scan_rvv10_gap_without_spin_orbit_coupling_eV": 6.06, "spin_orbit_coupling_included": true, "bare_ionisation_energy_eV": 9.5, "bare_electron_affinity_eV": 2.21}, "fit": "2 cells of HfSiO₄(110) on 2 of Mg₂SiO₄(100), with [001] along [010], in 56.3 Å² and 208 atoms; the film is strained by +2.2% and −0.4% in the plane and −1.2% along its normal", "values": {"valence_offset_eV": -2.87, "conduction_offset_eV": -2.37, "work_of_separation_J_per_m2": 0.67, "shortest_distance_across_A": 1.98, "interface_dipole_eV": 0.05, "alignment": "staggered (type II), with the lower conduction edge in HfSiO₄ and the higher valence edge in Mg₂SiO₄"}, "standard_errors": {}, "definitions": {"valence_offset_eV": "The film's valence edge less the substrate's.", "conduction_offset_eV": "The film's conduction edge less the substrate's.", "work_of_separation_J_per_m2": "The energy to part the interface into two relaxed slabs, with the film still strained.", "shortest_distance_across_A": "The shortest distance between an atom of the substrate and one of the film.", "interface_dipole_eV": "How far joining raises the film's levels against the substrate's, from where a common vacuum level puts them."}, "search": ["the learned potential PET-MAD, with D3's dispersion, relaxed 32 placings, and has a work of separation of 0.91 J/m² for this one", "Mg₂SiO₄ ends, before relaxing and in one cell of its face, in Mg, O₂ at 0.6 Å, SiO at 1.3 Å, O at 1.7 Å", "HfSiO₄ ends, before relaxing and in one cell of its face, in O₂, HfSi at 0.9 Å, O₂ at 1.7 Å, O₂ at 2.3 Å"], "other_endings": [], "bonding": "shortest distance across 1.98 Å (O–Mg, the film's atom first); contacts within 1.17 times their covalent radii and 0.7 Å of both atoms' shortest: O–Mg 3.6 per nm² at 1.98–2.14 Å", "structure": {"cell_A": [[0.0, 5.941, 0.0], [-9.479, 0.0, 0.0], [0.0, 0.0, 51.84]], "symbols": "Mg O O Si O O Mg Mg O O Si O O Mg Mg O O Si O O Mg Mg O O Si O O Mg Mg O O Si O O Mg Mg O O Si O O Mg Mg O O Si O O Mg Mg O O Si O O Mg Mg O O Si O O Mg Mg O O Si O O Mg Mg O O Si O O Mg Mg O O Si O O Mg Mg O O Si O O Mg Mg O O Si O O Mg Mg O O Si O O Mg Mg O O Si O O Mg O O Hf Si O O O O Hf Si O O O O Hf Si O O O O Hf Si O O O O Hf Si O O O O Hf Si O O O O Hf Si O O O O Hf Si O O O O Hf Si O O O O Hf Si O O O O Hf Si O O O O Hf Si O O O O Hf Si O O O O Hf Si O O O O Hf Si O O O O Hf Si O O", "substrate_atoms": 112, "positions_from_the_learned_potential_A": [[-2.56, 4.46, 6.52], [-3.42, 0.15, 6.73], [-3.41, 2.82, 6.73], [-2.76, 1.49, 7.41], [-1.18, 1.49, 7.56], [-1.27, 4.46, 7.91], [-4.77, 2.93, 8.39], [-4.78, 0.05, 8.39], [-3.47, 1.49, 8.93], [-3.62, 4.46, 9.31], [-2.02, 4.46, 9.41], [-1.31, 5.75, 10.1], [-1.31, 3.16, 10.1], [-2.35, 1.49, 10.64], [-4.69, 4.46, 11.21], [-3.68, 0.19, 11.82], [-3.68, 2.78, 11.82], [-4.39, 1.49, 12.52], [-1.27, 1.49, 12.55], [-1.05, 4.46, 12.93], [-2.37, 2.97, 13.47], [-2.37, 0.0, 13.47], [-3.69, 1.49, 14.02], [-3.47, 4.46, 14.4], [-0.35, 4.46, 14.43], [-1.06, 5.75, 15.13], [-1.06, 3.16, 15.13], [-0.04, 1.49, 15.74], [-2.41, 4.46, 16.27], [-3.43, 0.19, 16.88], [-3.43, 2.78, 16.88], [-2.72, 1.49, 17.58], [-1.1, 1.49, 17.61], [-1.32, 4.46, 17.98], [-4.74, 2.97, 18.53], [-4.74, 0.0, 18.53], [-3.42, 1.49, 19.08], [-3.64, 4.46, 19.46], [-2.02, 4.46, 19.48], [-1.31, 5.75, 20.19], [-1.31, 3.16, 20.19], [-2.32, 1.49, 20.84], [-4.71, 4.45, 21.4], [-3.68, 0.19, 21.9], [-3.68, 2.77, 21.9], [-4.39, 1.49, 22.6], [-1.26, 1.47, 22.67], [-1.12, 4.42, 23.11], [-2.39, 2.98, 23.69], [-2.41, 5.89, 23.65], [-3.67, 1.48, 24.1], [-3.57, 4.43, 24.43], [-0.4, 4.44, 24.63], [-1.07, 5.81, 25.24], [-0.98, 3.06, 25.3], [-0.03, 1.42, 25.55], [-7.3, 4.46, 6.52], [-8.16, 0.15, 6.73], [-8.15, 2.82, 6.73], [-7.5, 1.49, 7.41], [-5.91, 1.49, 7.56], [-6.01, 4.46, 7.91], [-0.04, 2.93, 8.39], [-0.04, 0.05, 8.39], [-8.21, 1.49, 8.93], [-8.36, 4.46, 9.31], [-6.76, 4.46, 9.41], [-6.05, 5.75, 10.1], [-6.05, 3.16, 10.1], [-7.09, 1.49, 10.64], [-9.43, 4.46, 11.21], [-8.42, 0.19, 11.82], [-8.42, 2.78, 11.82], [-9.13, 1.49, 12.52], [-6.01, 1.49, 12.55], [-5.79, 4.46, 12.93], [-7.11, 2.97, 13.47], [-7.11, 0.0, 13.47], [-8.43, 1.49, 14.02], [-8.21, 4.46, 14.4], [-5.09, 4.46, 14.43], [-5.8, 5.75, 15.13], [-5.8, 3.16, 15.13], [-4.78, 1.49, 15.74], [-7.15, 4.46, 16.27], [-8.17, 0.19, 16.88], [-8.17, 2.78, 16.88], [-7.46, 1.49, 17.58], [-5.84, 1.49, 17.61], [-6.06, 4.46, 17.98], [0.0, 2.97, 18.53], [0.0, 0.0, 18.53], [-8.16, 1.49, 19.08], [-8.38, 4.46, 19.46], [-6.76, 4.46, 19.48], [-6.05, 5.75, 20.19], [-6.05, 3.16, 20.19], [-7.06, 1.48, 20.83], [-9.48, 4.45, 21.41], [-8.42, 0.19, 21.88], [-8.43, 2.78, 21.87], [-9.13, 1.48, 22.58], [-6.0, 1.49, 22.67], [-5.86, 4.48, 23.07], [-7.16, 3.03, 23.61], [-7.15, 5.91, 23.63], [-8.37, 1.49, 24.05], [-8.29, 4.48, 24.45], [-5.16, 4.46, 24.59], [-5.78, 5.8, 25.29], [-5.86, 3.15, 25.26], [-4.96, 1.54, 25.54], [-1.87, 0.19, 45.32], [-5.42, 5.78, 45.32], [-1.28, 4.47, 44.26], [-1.28, 1.5, 44.53], [-0.3, 0.52, 43.58], [-7.0, 5.44, 43.58], [-9.27, 4.05, 42.91], [-7.5, 1.91, 42.91], [-8.38, 0.01, 42.09], [-3.64, 0.01, 42.06], [-7.52, 4.05, 41.21], [-9.25, 1.92, 41.21], [-6.88, 0.43, 40.65], [-0.41, 5.54, 40.64], [-1.27, 1.5, 39.78], [-1.28, 4.47, 39.78], [-5.18, 0.42, 38.91], [-2.12, 5.55, 38.91], [-9.22, 1.09, 38.36], [-7.55, 4.88, 38.36], [-3.65, 0.01, 37.49], [-8.38, 0.01, 37.49], [-7.52, 1.09, 36.63], [-9.24, 4.88, 36.62], [-2.13, 0.42, 36.07], [-5.15, 5.54, 36.06], [-1.27, 4.47, 35.2], [-1.28, 1.5, 35.2], [-0.44, 0.42, 34.33], [-6.86, 5.55, 34.33], [-9.22, 4.06, 33.78], [-7.55, 1.9, 33.78], [-8.38, 0.01, 32.91], [-3.64, 0.01, 32.91], [-7.53, 4.04, 32.0], [-9.26, 1.92, 32.05], [-6.89, 0.43, 31.41], [-0.44, 5.53, 31.51], [-1.27, 1.49, 30.64], [-1.27, 4.46, 30.66], [-5.11, 0.43, 29.74], [-2.13, 5.53, 29.78], [-9.27, 1.01, 29.24], [-7.36, 5.0, 28.99], [-8.43, 3.04, 28.42], [-8.47, 0.02, 28.18], [-8.18, 1.34, 27.17], [-9.17, 4.67, 27.48], [-6.61, 3.16, 45.32], [-0.68, 2.81, 45.32], [-6.02, 1.5, 44.26], [-6.01, 4.47, 44.53], [-5.04, 3.5, 43.58], [-2.26, 2.47, 43.58], [-4.54, 1.08, 42.91], [-2.76, 4.89, 42.91], [-3.65, 2.98, 42.09], [-8.38, 2.98, 42.06], [-2.78, 1.08, 41.21], [-4.51, 4.89, 41.21], [-2.14, 3.4, 40.65], [-5.15, 2.57, 40.64], [-6.01, 4.47, 39.78], [-6.02, 1.5, 39.78], [-0.44, 3.39, 38.91], [-6.86, 2.58, 38.91], [-4.48, 4.06, 38.36], [-2.81, 1.9, 38.36], [-8.38, 2.98, 37.49], [-3.64, 2.98, 37.49], [-2.78, 4.06, 36.63], [-4.5, 1.91, 36.62], [-6.87, 3.39, 36.07], [-0.41, 2.57, 36.06], [-6.01, 1.5, 35.2], [-6.02, 4.47, 35.2], [-5.18, 3.39, 34.33], [-2.12, 2.58, 34.33], [-4.48, 1.09, 33.78], [-2.81, 4.88, 33.78], [-3.65, 2.98, 32.91], [-8.38, 2.98, 32.91], [-2.79, 1.08, 32.03], [-4.51, 4.89, 32.02], [-2.15, 3.39, 31.46], [-5.17, 2.57, 31.44], [-6.01, 4.47, 30.58], [-6.01, 1.5, 30.58], [-0.36, 3.41, 29.82], [-6.86, 2.56, 29.66], [-4.57, 3.96, 29.11], [-2.63, 1.96, 29.09], [-3.59, 5.88, 28.43], [-3.58, 2.97, 28.18], [-2.95, 4.26, 27.4], [-4.2, 1.67, 27.35]], "relaxed_positions_A": [[-2.56, 4.46, 6.52], [-3.42, 0.15, 6.73], [-3.41, 2.82, 6.73], [-2.76, 1.49, 7.41], [-1.18, 1.49, 7.56], [-1.27, 4.46, 7.91], [-4.77, 2.93, 8.39], [-4.78, 0.05, 8.39], [-3.47, 1.49, 8.93], [-3.62, 4.46, 9.31], [-2.02, 4.46, 9.41], [-1.31, 5.75, 10.1], [-1.31, 3.16, 10.1], [-2.35, 1.49, 10.64], [-4.69, 4.46, 11.21], [-3.68, 0.19, 11.82], [-3.68, 2.78, 11.82], [-4.39, 1.49, 12.52], [-1.27, 1.49, 12.55], [-1.05, 4.46, 12.93], [-2.37, 2.97, 13.47], [-2.37, 0.0, 13.47], [-3.69, 1.49, 14.02], [-3.47, 4.46, 14.4], [-0.35, 4.46, 14.43], [-1.06, 5.75, 15.13], [-1.06, 3.16, 15.13], [-0.04, 1.49, 15.74], [-2.41, 4.46, 16.27], [-3.43, 0.19, 16.88], [-3.43, 2.78, 16.88], [-2.72, 1.49, 17.58], [-1.1, 1.49, 17.61], [-1.32, 4.46, 17.98], [-4.74, 2.97, 18.53], [-4.74, 0.0, 18.53], [-3.42, 1.49, 19.08], [-3.64, 4.46, 19.46], [-2.02, 4.46, 19.48], [-1.31, 5.75, 20.19], [-1.31, 3.16, 20.19], [-2.33, 1.48, 20.79], [-4.72, 4.45, 21.36], [-3.68, 0.18, 21.92], [-3.68, 2.78, 21.92], [-4.38, 1.48, 22.61], [-1.26, 1.47, 22.7], [-1.1, 4.41, 23.15], [-2.4, 2.97, 23.65], [-2.41, 5.87, 23.64], [-3.66, 1.47, 24.11], [-3.55, 4.41, 24.47], [-0.4, 4.44, 24.67], [-1.08, 5.8, 25.29], [-0.95, 3.07, 25.37], [-0.04, 1.42, 25.51], [-7.3, 4.46, 6.52], [-8.16, 0.15, 6.73], [-8.15, 2.82, 6.73], [-7.5, 1.49, 7.41], [-5.91, 1.49, 7.56], [-6.01, 4.46, 7.91], [-0.04, 2.93, 8.39], [-0.04, 0.05, 8.39], [-8.21, 1.49, 8.93], [-8.36, 4.46, 9.31], [-6.76, 4.46, 9.41], [-6.05, 5.75, 10.1], [-6.05, 3.16, 10.1], [-7.09, 1.49, 10.64], [-9.43, 4.46, 11.21], [-8.42, 0.19, 11.82], [-8.42, 2.78, 11.82], [-9.13, 1.49, 12.52], [-6.01, 1.49, 12.55], [-5.79, 4.46, 12.93], [-7.11, 2.97, 13.47], [-7.11, 0.0, 13.47], [-8.43, 1.49, 14.02], [-8.21, 4.46, 14.4], [-5.09, 4.46, 14.43], [-5.8, 5.75, 15.13], [-5.8, 3.16, 15.13], [-4.78, 1.49, 15.74], [-7.15, 4.46, 16.27], [-8.17, 0.19, 16.88], [-8.17, 2.78, 16.88], [-7.46, 1.49, 17.58], [-5.84, 1.49, 17.61], [-6.06, 4.46, 17.98], [0.0, 2.97, 18.53], [0.0, 0.0, 18.53], [-8.16, 1.49, 19.08], [-8.38, 4.46, 19.46], [-6.76, 4.46, 19.48], [-6.05, 5.75, 20.19], [-6.05, 3.16, 20.19], [-7.06, 1.49, 20.78], [-9.48, 4.45, 21.37], [-8.43, 0.19, 21.89], [-8.42, 2.79, 21.89], [-9.13, 1.49, 22.57], [-5.99, 1.49, 22.71], [-5.84, 4.49, 23.12], [-7.16, 3.04, 23.61], [-7.15, 5.91, 23.6], [-8.36, 1.5, 24.05], [-8.28, 4.5, 24.49], [-5.14, 4.46, 24.63], [-5.73, 5.76, 25.41], [-5.87, 3.15, 25.3], [-4.98, 1.53, 25.5], [-1.85, 0.19, 45.24], [-5.4, 5.79, 45.23], [-1.26, 4.48, 44.17], [-1.26, 1.51, 44.45], [-0.28, 0.53, 43.49], [-6.98, 5.45, 43.5], [-9.26, 4.06, 42.82], [-7.48, 1.92, 42.82], [-8.37, 0.02, 42.01], [-3.63, 0.02, 41.97], [-7.5, 4.06, 41.12], [-9.23, 1.92, 41.12], [-6.86, 0.44, 40.56], [-0.39, 5.54, 40.56], [-1.26, 1.51, 39.69], [-1.26, 4.48, 39.7], [-5.16, 0.43, 38.82], [-2.1, 5.56, 38.83], [-9.21, 1.1, 38.27], [-7.53, 4.88, 38.28], [-3.63, 0.02, 37.41], [-8.37, 0.02, 37.4], [-7.5, 1.09, 36.54], [-9.22, 4.89, 36.54], [-2.12, 0.43, 35.98], [-5.14, 5.55, 35.98], [-1.26, 4.48, 35.11], [-1.26, 1.51, 35.12], [-0.42, 0.43, 34.24], [-6.84, 5.56, 34.25], [-9.21, 4.07, 33.69], [-7.53, 1.91, 33.7], [-8.37, 0.02, 32.83], [-3.63, 0.02, 32.82], [-7.51, 4.05, 31.94], [-9.24, 1.92, 31.99], [-6.88, 0.44, 31.36], [-0.41, 5.54, 31.44], [-1.25, 1.5, 30.55], [-1.25, 4.47, 30.57], [-5.08, 0.43, 29.68], [-2.12, 5.55, 29.72], [-9.25, 1.02, 29.18], [-7.34, 5.02, 28.94], [-8.41, 3.06, 28.32], [-8.44, 0.04, 28.12], [-8.12, 1.34, 27.13], [-9.17, 4.7, 27.47], [-6.59, 3.16, 45.24], [-0.66, 2.82, 45.23], [-6.0, 1.51, 44.17], [-6.0, 4.48, 44.45], [-5.02, 3.5, 43.49], [-2.24, 2.48, 43.5], [-4.52, 1.09, 42.82], [-2.74, 4.89, 42.82], [-3.63, 2.99, 42.01], [-8.37, 2.99, 41.97], [-2.76, 1.09, 41.12], [-4.49, 4.89, 41.12], [-2.12, 3.41, 40.56], [-5.13, 2.57, 40.56], [-6.0, 4.48, 39.69], [-6.0, 1.51, 39.7], [-0.42, 3.4, 38.82], [-6.84, 2.58, 38.83], [-4.47, 4.07, 38.27], [-2.79, 1.91, 38.28], [-8.37, 2.99, 37.41], [-3.63, 2.99, 37.4], [-2.76, 4.07, 36.54], [-4.48, 1.92, 36.54], [-6.85, 3.4, 35.98], [-0.4, 2.58, 35.98], [-6.0, 1.51, 35.11], [-6.0, 4.48, 35.12], [-5.16, 3.4, 34.24], [-2.1, 2.58, 34.25], [-4.47, 1.1, 33.69], [-2.79, 4.88, 33.7], [-3.63, 2.99, 32.83], [-8.37, 2.99, 32.82], [-2.76, 1.09, 31.97], [-4.5, 4.89, 31.96], [-2.14, 3.41, 31.4], [-5.14, 2.57, 31.38], [-5.99, 4.48, 30.49], [-5.99, 1.51, 30.51], [-0.34, 3.4, 29.76], [-6.85, 2.57, 29.61], [-4.56, 3.96, 29.05], [-2.61, 1.98, 29.04], [-3.58, 5.89, 28.33], [-3.56, 2.98, 28.11], [-2.91, 4.27, 27.38], [-4.19, 1.69, 27.31]], "largest_force_eV_per_A": 0.075}, "run_times": ["structure search with the learned potential PET-MAD and D3 (208 atoms): 413 s on 16 vCPUs (AMD EPYC).", "r²SCAN+rVV10 potentials and edges of a bulk crystal in our DFT code, 2 runs (12 to 28 atoms): 7 s each on 16 vCPUs (AMD EPYC, Intel Xeon).", "HSE06 band edges of a bulk crystal in our DFT code, 2 runs (12 to 28 atoms): 14 to 29 s each on 16 vCPUs (Intel Xeon).", "r²SCAN+rVV10 relaxation of a slab in our DFT code, 3 runs (96 to 208 atoms): 57 to 804 s each on 16 vCPUs (AMD EPYC).", "r²SCAN+rVV10 single point of a slab in our DFT code, 3 runs (96 to 208 atoms): 41 to 124 s each on 16 vCPUs (AMD EPYC)."]}